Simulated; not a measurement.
{"material": "Fd-3m HfMo₂(100) on Pnma Cd₂GeAs₄(001)", "family": "metals on semiconductors and insulators", "design": {"substrate": "Cd2GeAs4", "film": "HfMo2", "fit": 1}, "method": "One abrupt interface between two stoichiometric slabs in vacuum, at 0 K, with the film strained to the substrate. Indices are on the axes of each space group's standard setting. Each crystal was relaxed beforehand in r²SCAN+rVV10 in VASP. The learned potential PET-MAD ranked its faces and endings, and with D3 chose the arrangement, and but for magnetic metals and some other magnets set the film's thinning and inner displacements and each slab's far face, which DFT holds as they are. r²SCAN+rVV10 in our DFT code (PAW, 480 eV, dipole correction) relaxed up to 6 Å on each side of the interface, and the same atoms of each slab alone, for up to three pairs of endings. The values are those of the pair with the highest work of separation less the cost of its two cuts, which is the potential's less what the bare slabs gain in DFT. Band edges are those of the unstrained bulk crystals in HSE06, plus any spin–orbit shift, lined up by the atoms' potentials in each slab's middle, and followed to the interface along any field there. The spin–orbit shifts of Cd₂GeAs₄ are from r²SCAN in VASP.", "check_against_measurements": {"summary": "The barriers were compared with published measurements on 249 pairs, whatever face was measured and with a pair's two barriers related by its measured gap, and were 0.45 eV off for electrons and 0.53 for holes (root mean square), with the largest misses on wide gaps. Their differences between two substrates under one metal beat predicting none, though for electrons only narrowly without the gaps of over 5 eV, but those between two metals on one substrate didn't: they were 0.44 eV off against 0.38, though 70% of those measured at 0.2 eV or more had the right sign. The works were compared with those of 62 pairs, mostly from liquid drops on ceramics or glass and then raised by 28% (the median by which the solid metals' calculated surface energies exceed their liquids' measured surface tensions), and were 0.76 J/m² too high on average, most of all on nitrides, SiC and diamond, and their differences were worse than predicting none (1.04 against 0.54 J/m²). The dipole is unchecked. Where two metals' barriers were calculated to differ by 0.65 eV or more, the measured difference was typically a third of that, so a ranking of metals is the calculation's, and may not hold in real contacts. The 25 electron barriers that were calculated at 0.6 eV or less, with 1.5 eV or more for holes, were 0.5 eV too low on average. About a fifth of the library was added after this comparison: most of its magnets, ordered alloys and semimetals, every crystal of over 24 atoms, and those with Pr, Nd or a noble gas. Eleven electron barriers with those metals, seven of them Cr's, were then 0.77 eV off, or 0.43 without Cr on BN, which was 2.2 eV too low. Three more were stopped unfinished.", "properties": {"electron barrier": {"bar": "missed, with an error in a change of substrate of 0.63 eV, against a bar of 0.40 and 1.31 for predicting no change", "least_change_taken_as_resolved": "0.65 eV"}, "hole barrier": {"bar": "missed, with an error in a change of substrate of 0.80 eV, against a bar of 0.40 and 1.71 for predicting no change", "least_change_taken_as_resolved": "0.8 eV"}}, "failed": {"a barrier's change between two metals on one substrate": "an error of 0.44 eV, against a bar of 0.40 and 0.38 for predicting no change", "work of separation": "an error in a change of 1.04 J/m², against a bar of 0.45 and 0.54 for predicting no change"}}, "known_limit": "Against measurements of liquid metals on crystals with a gap, this method's works of separation did worse than predicting no change. They are those of ideal, clean faces, and can be many times the measured ones, above all on diamond, SiC and nitrides.", "warnings": ["Only those faces of Cd₂GeAs₄ that have small cells were tried, so it may have one of lower energy.", "Nothing tests how far the two crystals would react in time, or whether this interface could be grown. Other faces, endings or oxygen contents can give very different values."], "caution": "Some of these results are doubtful; see the notes after them.", "substrate": {"formula": "Cd2GeAs4", "space_group": "Pnma", "lattice_lengths_A": [7.23, 7.416, 12.73], "face": "(001)", "cells_in_the_ending": 1, "outer_planes_before_relaxing": "As₂, Cd₂ at 0.6 Å, GeAs at 1.2 Å, As at 1.7 Å", "on_the_relaxed_bare_face": "each element's outermost atom lies at a depth of 0.0 Å for As, 1.2 Å for Cd and 1.3 Å for Ge", "hse06_gap_eV": 0.73, "r2scan_rvv10_gap_without_spin_orbit_coupling_eV": 0.57, "spin_orbit_coupling_included": true, "bare_ionisation_energy_eV": 4.81, "bare_electron_affinity_eV": 4.08}, "film": {"formula": "HfMo2", "space_group": "Fd-3m", "lattice_lengths_A": [7.535, 7.535, 7.535], "face": "(100)", "cells_in_the_ending": 1, "outer_planes_before_relaxing": "Mo₂, Hf at 0.9 Å, Mo₂ at 1.9 Å, Hf at 2.8 Å", "on_the_relaxed_bare_face": "each element's outermost atom lies at a depth of 0.0 Å for Mo and 1.0 Å for Hf", "note": "The lattice lengths are the unstrained crystal's, and the bare levels the strained film's.", "bare_work_function_eV": 3.77}, "fit": "2 cells of HfMo₂(100) on 1 of Cd₂GeAs₄(001), with [010] along [100], in 53.6 Å² and 98 atoms; the film is strained by −1.6% and −4.0% in the plane and +3.1% along its normal", "values": {"electron_barrier_eV": 0.49, "hole_barrier_eV": 0.24, "work_of_separation_J_per_m2": 3.2, "shortest_distance_across_A": 2.53, "interface_dipole_eV": -0.79}, "standard_errors": {}, "definitions": {"electron_barrier_eV": "The substrate's conduction edge less the Fermi level.", "hole_barrier_eV": "The Fermi level less the substrate's valence edge.", "work_of_separation_J_per_m2": "The energy to part the interface into two relaxed slabs, with the film still strained.", "shortest_distance_across_A": "The shortest distance between an atom of the substrate and one of the film.", "interface_dipole_eV": "How far joining raises the film's levels against the substrate's, from where a common vacuum level puts them."}, "search": ["the learned potential PET-MAD, with D3's dispersion, relaxed 32 placings of 3 pairs of endings, and has a work of separation of 3.19 J/m² for this one", "Cd₂GeAs₄ ends, before relaxing and in one cell of its face, in As₂, Cd₂ at 0.6 Å, GeAs at 1.2 Å, As at 1.7 Å", "HfMo₂ ends, before relaxing and in one cell of its face, in Mo₂, Hf at 0.9 Å, Mo₂ at 1.9 Å, Hf at 2.8 Å"], "other_endings": ["in the same DFT with HfMo₂ ending in Mo, Hf at 0.9 Å, Mo₂ at 1.9 Å, Hf at 2.8 Å (the cut goes through a plane of Mo₂, and leaves it partly filled, with Mo), which ranks 0.13 J/m² behind: electron barrier 0.43 eV, hole barrier 0.30 eV, dipole −0.66 eV and work of separation 3.33 J/m², with a bare work function of 3.85 eV for HfMo₂ and Mo–As nearest across (its joined cell's furthest atom, of Cd, moved 1.72 Å; less sure, for a rearranged joined cell and a rearranged bare slab)", "in the same DFT with HfMo₂ ending in Hf, Mo₂ at 0.9 Å, Hf at 1.9 Å, Mo₂ at 2.8 Å, which ranks 0.24 J/m² behind: electron barrier 0.65 eV, hole barrier 0.09 eV, dipole −0.83 eV and work of separation 2.96 J/m², with a bare work function of 3.89 eV for HfMo₂ and Mo–As nearest across (its joined cell's furthest atom, of As, moved 1.84 Å; less sure, for charge in r²SCAN's own bands and a rearranged joined cell)"], "bonding": "shortest distance across 2.53 Å (Mo–As, the film's atom first); contacts within 1.17 times their covalent radii and 0.7 Å of both atoms' shortest: Mo–As 22.4 per nm² at 2.53–2.99 Å, Mo–Ge 3.7 per nm² at 2.63–2.75 Å, Mo–Cd 13.1 per nm² at 2.86–3.17 Å, Hf–As 5.6 per nm² at 2.89–2.99 Å, Hf–Cd 5.6 per nm² at 2.96–3.13 Å, Hf–Ge 1.9 per nm² at 3.20 Å", "structure": {"cell_A": [[7.23, 0.0, 0.0], [0.0, 7.416, 0.0], [0.0, 0.0, 50.4]], "symbols": "As As Cd Cd Ge As As As As Ge Cd Cd As As As As Cd Cd Ge As As As As Ge Cd Cd As As As As Cd Cd Ge As As As As Ge Cd Cd As As As As Cd Cd Ge As As As As Ge Cd Cd As As Hf Mo Mo Hf Mo Mo Hf Mo Mo Hf Mo Mo Hf Mo Mo Hf Mo Mo Hf Mo Mo Hf Mo Mo Hf Mo Mo Hf Mo Mo Hf Mo Mo Hf Mo Mo Hf Mo Mo Hf Mo Mo", "substrate_atoms": 56, "positions_from_the_learned_potential_A": [[0.28, 3.78, 6.65], [0.27, 7.35, 6.65], [2.63, 0.0, 7.78], [2.63, 3.7, 7.79], [6.76, 1.86, 7.95], [6.48, 5.56, 7.99], [4.38, 1.85, 8.53], [2.92, 5.56, 9.7], [0.81, 1.85, 10.07], [0.54, 5.56, 10.1], [4.31, 0.21, 10.73], [4.31, 3.51, 10.72], [6.9, 3.62, 11.3], [6.9, 0.08, 11.3], [3.29, 3.61, 13.18], [3.29, 0.1, 13.18], [0.67, 0.19, 13.75], [0.67, 3.52, 13.75], [4.19, 5.56, 14.36], [4.44, 1.85, 14.43], [6.56, 5.56, 14.89], [0.68, 1.85, 15.92], [2.79, 5.56, 16.39], [3.04, 1.85, 16.46], [6.56, 7.23, 17.06], [6.56, 3.9, 17.06], [3.94, 3.81, 17.64], [3.94, 7.32, 17.64], [0.33, 3.81, 19.54], [0.33, 7.32, 19.54], [2.95, 7.23, 20.12], [2.95, 3.9, 20.12], [6.65, 1.85, 20.72], [6.4, 5.56, 20.79], [4.29, 1.85, 21.26], [2.94, 5.56, 22.29], [0.83, 1.85, 22.75], [0.58, 5.56, 22.82], [4.28, 0.19, 23.43], [4.28, 3.52, 23.43], [6.91, 3.61, 24.0], [6.91, 0.1, 24.0], [3.36, 3.39, 25.96], [3.04, 7.34, 25.8], [0.37, 0.54, 26.58], [0.78, 3.6, 26.45], [4.25, 5.49, 26.87], [4.31, 1.48, 27.16], [6.63, 5.65, 27.2], [0.58, 2.2, 28.88], [3.34, 5.56, 29.14], [2.88, 1.37, 29.29], [7.22, 5.95, 29.65], [1.87, 4.05, 30.74], [4.53, 3.29, 29.61], [5.58, 0.32, 31.2], [0.19, 2.22, 43.75], [4.68, 1.3, 43.0], [6.52, 6.82, 43.0], [5.6, 4.07, 41.99], [6.5, 1.29, 41.05], [4.7, 6.84, 41.05], [3.79, 2.21, 40.12], [1.07, 1.28, 39.14], [6.5, 3.13, 39.14], [5.59, 0.35, 38.19], [2.88, 1.28, 37.21], [4.69, 3.13, 37.22], [0.18, 2.22, 36.26], [4.67, 1.3, 35.3], [6.51, 6.84, 35.34], [5.59, 4.07, 34.31], [6.51, 1.33, 33.42], [4.64, 6.84, 33.45], [3.8, 2.2, 32.33], [0.98, 1.12, 31.28], [6.44, 3.11, 31.23], [3.8, 5.93, 43.75], [1.06, 5.01, 43.0], [2.9, 3.11, 43.0], [1.99, 0.36, 41.99], [2.88, 5.0, 41.05], [1.08, 3.13, 41.05], [0.17, 5.92, 40.12], [4.69, 4.99, 39.14], [2.88, 6.84, 39.14], [1.98, 4.06, 38.19], [6.5, 4.99, 37.21], [1.07, 6.84, 37.22], [3.78, 5.91, 36.26], [1.09, 4.98, 35.29], [2.87, 3.12, 35.26], [1.98, 0.37, 34.31], [2.9, 4.99, 33.32], [1.08, 3.11, 33.3], [0.16, 5.96, 32.56], [4.77, 5.07, 31.41], [2.91, 6.98, 31.21]], "relaxed_positions_A": [[0.28, 3.78, 6.65], [0.27, 7.35, 6.65], [2.63, 0.0, 7.78], [2.63, 3.7, 7.79], [6.76, 1.86, 7.95], [6.48, 5.56, 7.99], [4.38, 1.85, 8.53], [2.92, 5.56, 9.7], [0.81, 1.85, 10.07], [0.54, 5.56, 10.1], [4.31, 0.21, 10.73], [4.31, 3.51, 10.72], [6.9, 3.62, 11.3], [6.9, 0.08, 11.3], [3.29, 3.61, 13.18], [3.29, 0.1, 13.18], [0.67, 0.19, 13.75], [0.67, 3.52, 13.75], [4.19, 5.56, 14.36], [4.44, 1.85, 14.43], [6.56, 5.56, 14.89], [0.68, 1.85, 15.92], [2.79, 5.56, 16.39], [3.04, 1.85, 16.46], [6.56, 7.23, 17.06], [6.56, 3.9, 17.06], [3.94, 3.81, 17.64], [3.94, 7.32, 17.64], [0.33, 3.81, 19.54], [0.33, 7.32, 19.54], [2.95, 7.23, 20.12], [2.95, 3.9, 20.12], [6.65, 1.85, 20.72], [6.4, 5.56, 20.79], [4.29, 1.85, 21.26], [2.94, 5.56, 22.29], [0.83, 1.85, 22.75], [0.58, 5.56, 22.82], [4.28, 0.19, 23.43], [4.28, 3.52, 23.43], [6.91, 3.61, 24.0], [6.91, 0.1, 24.0], [3.35, 3.38, 25.98], [3.06, 7.36, 25.82], [0.42, 0.56, 26.57], [0.75, 3.54, 26.48], [4.26, 5.48, 26.9], [4.34, 1.49, 27.2], [6.64, 5.66, 27.16], [0.63, 2.22, 28.99], [3.51, 5.62, 29.24], [2.94, 1.35, 29.38], [7.15, 5.87, 29.65], [1.89, 4.13, 30.78], [4.6, 3.25, 29.64], [5.65, 0.3, 31.19], [0.2, 2.24, 43.83], [4.69, 1.32, 43.08], [6.53, 6.84, 43.08], [5.61, 4.09, 42.07], [6.51, 1.31, 41.13], [4.71, 6.86, 41.13], [3.8, 2.23, 40.2], [1.08, 1.3, 39.22], [6.51, 3.15, 39.22], [5.6, 0.37, 38.26], [2.89, 1.3, 37.29], [4.7, 3.15, 37.29], [0.18, 2.23, 36.31], [4.69, 1.3, 35.34], [6.52, 6.85, 35.36], [5.6, 4.08, 34.34], [6.52, 1.35, 33.44], [4.65, 6.86, 33.48], [3.81, 2.21, 32.34], [1.03, 1.14, 31.34], [6.48, 3.17, 31.33], [3.81, 5.95, 43.83], [1.07, 5.03, 43.08], [2.91, 3.13, 43.08], [2.0, 0.38, 42.07], [2.89, 5.02, 41.13], [1.09, 3.15, 41.13], [0.18, 5.94, 40.2], [4.7, 5.01, 39.22], [2.89, 6.86, 39.22], [1.99, 4.08, 38.26], [6.51, 5.01, 37.29], [1.08, 6.86, 37.29], [3.79, 5.93, 36.31], [1.1, 5.0, 35.34], [2.89, 3.14, 35.33], [1.99, 0.38, 34.33], [2.92, 5.0, 33.4], [1.11, 3.1, 33.35], [0.2, 5.93, 32.6], [4.8, 5.05, 31.47], [2.87, 6.98, 31.32]], "largest_force_eV_per_A": 0.048}, "notes_on_the_results": {"warnings": ["The joined cell has rearranged, moving an atom of Cd in Cd₂GeAs₄ by 2.7 Å, and another search could end elsewhere.", "The crystals have begun to react or mix, and the values include that. These atoms have lost at least half of their shortest bonds to their own crystal, and are bonded to the other: 1 As of Cd₂GeAs₄ (from Ge to Mo).", "The comparison with measurements had no search of the whole zone, and took every spin–orbit shift from r²SCAN, so it doesn't test how the edges of Cd₂GeAs₄ are found here."]}, "run_times": ["structure search with the learned potential PET-MAD and D3 (98 atoms): 188 s on 16 vCPUs (AMD EPYC).", "r²SCAN+rVV10 potentials and edges of a bulk crystal in our DFT code (28 atoms): 20 s on 16 vCPUs (AMD EPYC).", "HSE06 band edges of a bulk crystal in our DFT code (28 atoms): 53 s on 60 vCPUs (AMD EPYC).", "r²SCAN+rVV10 relaxation of a slab in our DFT code, 7 runs (42 to 98 atoms): 72 to 495 s each on 16 vCPUs (AMD EPYC, Intel Xeon).", "r²SCAN+rVV10 single point of a slab in our DFT code, 7 runs (42 to 98 atoms): 67 to 704 s each on 16 vCPUs (AMD EPYC, Intel Xeon).", "HSE06 band edges of Cd₂GeAs₄, at listed points and over the zone, in our DFT code (28 atoms): 30 s on 16 vCPUs (AMD EPYC)."]}